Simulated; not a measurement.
{"series": "Adsorption of the secondary amines on amorphous HfO₂ with 6.7 OH per nm²", "what_changes": "the alkyl groups", "about": "These values are gathered from the members' own records, and the series may have further members that aren't given here. A pair of members is compared in the methods that have both. The methods disagree on it if two put it in opposite orders, each by more than any stated margin, and it's otherwise too close to tell if one is within that margin. Signs are counted likewise. A percentage is null where the mean size is within the margin. Agreement between methods doesn't show that they're right.", "quantities": [{"quantity": "adsorption energy, in eV", "methods_and_checks": ["Plane-wave PAW DFT, with one adsorbate in a periodic slab's cell. A learned potential proposed the poses, r²SCAN+rVV10 relaxed the best, and the other functionals took its lowest structure, which they relaxed again on metals and left as it was elsewhere, so another form may be lower in them. Each value is for the lowest structure found in which the adsorbate stays whole, counted from the clean slab and the free adsorbate, and is negative for binding. A member that reacted in every start, or in effect in its lowest structure, is missing. Reactions weren't searched for and no barrier was calculated, so a member with no remark on a lower product may be only metastable too. Members can also differ in their cell, as each one's coverage shows, and unlike surfaces in their slab's thickness and in how fully they're ended."], "members": [{"member": "HNMe2", "note": "0.8 per nm²; N bonded to the surface's Hf at 2.43 Å, reaching below the outermost atoms; its class is unchecked against measurements", "r²SCAN+rVV10": -1.36, "rev-vdW-DF2": -1.18, "RPBE-D3": -1.2, "HSE06-D3": -1.36, "ωB97M-V": -1.42}, {"member": "HNEtMe", "note": "0.8 per nm²; N bonded to the surface's Hf at 2.46 Å, reaching below the outermost atoms; its class is unchecked against measurements", "r²SCAN+rVV10": -1.39, "rev-vdW-DF2": -1.19, "RPBE-D3": -1.25, "HSE06-D3": -1.41, "ωB97M-V": -1.48}, {"member": "HNEt2", "note": "0.8 per nm²; N bonded to the surface's Hf at 2.47 Å, reaching below the outermost atoms; its class is unchecked against measurements", "r²SCAN+rVV10": -1.42, "rev-vdW-DF2": -1.21, "RPBE-D3": -1.31, "HSE06-D3": -1.47, "ωB97M-V": -1.52}], "agreement": {"margin": 0.05, "all methods": {"on_each_member's_sign": {"agree": 3, "disagree": 0}, "on_each_pair's_order": {"agree": 0, "disagree": 0, "too_close_to_tell": 3}}, "rev-vdW-DF2 against r²SCAN+rVV10": {"on_each_member's_sign": {"agree": 3, "disagree": 0}, "on_each_pair's_order": {"agree": 0, "disagree": 0, "too_close_to_tell": 3}, "mean_difference": 0.197, "mean_absolute_difference_as_percent_of_the_mean_size": 14.1, "mean_absolute_difference_in_changes_between_members_as_percent_of_their_mean_size": null}, "RPBE-D3 against r²SCAN+rVV10": {"on_each_member's_sign": {"agree": 3, "disagree": 0}, "on_each_pair's_order": {"agree": 1, "disagree": 0, "too_close_to_tell": 2}, "mean_difference": 0.137, "mean_absolute_difference_as_percent_of_the_mean_size": 9.8, "mean_absolute_difference_in_changes_between_members_as_percent_of_their_mean_size": null}, "HSE06-D3 against r²SCAN+rVV10": {"on_each_member's_sign": {"agree": 3, "disagree": 0}, "on_each_pair's_order": {"agree": 1, "disagree": 0, "too_close_to_tell": 2}, "mean_difference": -0.0233, "mean_absolute_difference_as_percent_of_the_mean_size": 1.7, "mean_absolute_difference_in_changes_between_members_as_percent_of_their_mean_size": null}, "ωB97M-V against r²SCAN+rVV10": {"on_each_member's_sign": {"agree": 3, "disagree": 0}, "on_each_pair's_order": {"agree": 1, "disagree": 0, "too_close_to_tell": 2}, "mean_difference": -0.0833, "mean_absolute_difference_as_percent_of_the_mean_size": 6.0, "mean_absolute_difference_in_changes_between_members_as_percent_of_their_mean_size": null}}}]}